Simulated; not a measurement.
{"series": "Adsorption of TiCl4 on hydroxylated (0001) faces of semiconductors, beyond DFT", "what_changes": "the compound", "about": "These values are gathered from the members' own records, and the series may have further members that aren't given here. A pair of members is compared in the methods that have both. The methods disagree on it if two put it in opposite orders, each by more than any stated margin, and it's otherwise too close to tell if one is within that margin. Signs are counted likewise. A percentage is null where the mean size is within the margin. Agreement between methods doesn't show that they're right.", "quantities": [{"quantity": "adsorption energy, in eV", "methods_and_checks": ["Plane-wave PAW DFT, with one adsorbate in a periodic slab's cell. A learned potential proposed the poses, r²SCAN+rVV10 relaxed the best, and the other functionals took its lowest structure, which they relaxed again on metals and left as it was elsewhere, so another form may be lower in them. Each value is for the lowest structure found in which the adsorbate stays whole, counted from the clean slab and the free adsorbate, and is negative for binding. A member that reacted in every start, or in effect in its lowest structure, is missing. Reactions weren't searched for and no barrier was calculated, so a member with no remark on a lower product may be only metastable too. Members can also differ in their cell, as each one's coverage shows, and unlike surfaces in their slab's thickness and in how fully they're ended. The methods beyond DFT are single points on r²SCAN+rVV10's structures. The RPA takes the whole slab and PBEsol's orbitals, and rSE adds renormalised single excitations. A CCSD(T)-corrected value is RPA+rSE's on the slab, or failing that r²SCAN+rVV10's, plus CCSD(T)'s difference from it on a capped cluster."], "members": [{"member": "4H-SiC(0001), with one OH on each top Si atom", "note": "1.0 per nm²; no bond to the surface; in r²SCAN+rVV10 its class is unchecked against measurements; in CCSD(T) its class is unchecked against measurements", "CCSD(T)-corrected": -0.35, "RPA+rSE": -0.37, "RPA": -0.28, "r²SCAN+rVV10": -0.4, "rev-vdW-DF2": -0.34, "RPBE-D3": -0.39, "HSE06-D3": -0.5, "ωB97M-V": -0.44}, {"member": "GaN(0001), with OH on three in four of the top Ga atoms and H₂O on the rest", "note": "1.0 per nm²; Ti bonded to the surface's O at 1.77 Å, hydrogen-bonded, with 1 Ti–Cl bond much stretched, with 1 Ga–O and 2 O–H bonds of the slab opened; counted from a metastable form of the clean slab; in r²SCAN+rVV10 its class is unchecked against measurements; its own record has a doubt; in RPA+rSE its class is unchecked against measurements", "RPA+rSE": -1.56, "RPA": -1.1, "r²SCAN+rVV10": -1.51, "rev-vdW-DF2": -1.0, "RPBE-D3": -0.84, "HSE06-D3": -1.6, "ωB97M-V": -1.51}, {"member": "hydroxylated wurtzite ZnO(0001), with 5.6 bridging OH per nm²", "note": "0.9 per nm²; Ti bonded to the surface's O at 1.68 Å, with 5 Zn–O and 1 O–H bonds of the slab opened; in r²SCAN+rVV10 its class is unchecked against measurements; in RPA+rSE its class is unchecked against measurements", "RPA+rSE": -3.49, "RPA": -3.58, "r²SCAN+rVV10": -3.79, "rev-vdW-DF2": -3.31, "RPBE-D3": -3.45, "HSE06-D3": -4.14, "ωB97M-V": -3.88}], "agreement": {"margin": 0.05, "all methods": {"on_each_member's_sign": {"agree": 3, "disagree": 0}, "on_each_pair's_order": {"agree": 3, "disagree": 0}}, "RPA against RPA+rSE": {"on_each_member's_sign": {"agree": 3, "disagree": 0}, "on_each_pair's_order": {"agree": 3, "disagree": 0}, "mean_difference": 0.153, "mean_absolute_difference_as_percent_of_the_mean_size": 11.8, "mean_absolute_difference_in_changes_between_members_as_percent_of_their_mean_size": 17.6}, "r²SCAN+rVV10 against RPA+rSE": {"on_each_member's_sign": {"agree": 3, "disagree": 0}, "on_each_pair's_order": {"agree": 3, "disagree": 0}, "mean_difference": -0.0933, "mean_absolute_difference_as_percent_of_the_mean_size": 7.0, "mean_absolute_difference_in_changes_between_members_as_percent_of_their_mean_size": 11.2}, "rev-vdW-DF2 against RPA+rSE": {"on_each_member's_sign": {"agree": 3, "disagree": 0}, "on_each_pair's_order": {"agree": 3, "disagree": 0}, "mean_difference": 0.257, "mean_absolute_difference_as_percent_of_the_mean_size": 14.2, "mean_absolute_difference_in_changes_between_members_as_percent_of_their_mean_size": 17.0}, "RPBE-D3 against RPA+rSE": {"on_each_member's_sign": {"agree": 3, "disagree": 0}, "on_each_pair's_order": {"agree": 3, "disagree": 0}, "mean_difference": 0.247, "mean_absolute_difference_as_percent_of_the_mean_size": 14.4, "mean_absolute_difference_in_changes_between_members_as_percent_of_their_mean_size": 23.7}, "HSE06-D3 against RPA+rSE": {"on_each_member's_sign": {"agree": 3, "disagree": 0}, "on_each_pair's_order": {"agree": 3, "disagree": 0}, "mean_difference": -0.273, "mean_absolute_difference_as_percent_of_the_mean_size": 15.1, "mean_absolute_difference_in_changes_between_members_as_percent_of_their_mean_size": 19.6}, "ωB97M-V against RPA+rSE": {"on_each_member's_sign": {"agree": 3, "disagree": 0}, "on_each_pair's_order": {"agree": 3, "disagree": 0}, "mean_difference": -0.137, "mean_absolute_difference_as_percent_of_the_mean_size": 9.4, "mean_absolute_difference_in_changes_between_members_as_percent_of_their_mean_size": 14.1}}}]}